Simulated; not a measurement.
{"material": "Pnma SrGd₂O₄(001) on P2₁3 RuSi(100)", "family": "junctions of semiconductors and insulators", "design": {"substrate": "RuSi", "film": "SrGd2O4", "fit": 1}, "method": "One abrupt interface between two stoichiometric slabs in vacuum, at 0 K, with the film strained to the substrate. Indices are on the axes of each space group's standard setting. Each crystal was relaxed beforehand in r²SCAN+rVV10 in VASP. The learned potential PET-MAD ranked its faces and endings, and with D3 chose the arrangement, and but for magnetic metals and some other magnets set the film's thinning and inner displacements and each slab's far face, which DFT holds as they are. r²SCAN+rVV10 in our DFT code (PAW, 480 eV, dipole correction) relaxed up to 6 Å on each side of the interface, and the same atoms of each slab alone, for up to three pairs of endings. The values are those of the pair with the highest work of separation less the cost of its two cuts, which is the potential's less what the bare slabs gain in DFT. Band edges are those of the unstrained bulk crystals in HSE06, plus any spin–orbit shift from r²SCAN in VASP, lined up by the atoms' potentials in each slab's middle, and followed to the interface along any field there.", "check_against_measurements": {"summary": "The valence offsets were compared with published measurements on 103 pairs, whatever face was measured, and the conduction offsets on 40, many of them derived from measured gaps. They were 0.91 and 0.93 eV off (root mean square). Half of the valence offsets were within 0.38 eV, but 19 missed by over 1 eV, and the worst by 3.9 eV. Sorted afterwards, those with a face that is said to be made neutral by a partly filled plane, or with a warning of a field, did no better than predicting no change, and those with a gap of over 6 eV were about 1.2 eV off. The work and the dipole are unchecked. About a fifth of the library was added after this comparison: most of its magnets, ordered alloys and semimetals, every crystal of over 24 atoms, and those with Pr, Nd or a noble gas.", "properties": {"valence offset": {"bar": "missed, with a mean error in a change of 0.92 eV, against a bar of 0.35 and 1.76 for predicting no change", "least_change_taken_as_resolved": "0.95 eV"}, "conduction offset": {"bar": "missed, with a mean error in a change of 0.70 eV, against a bar of 0.35 and 1.42 for predicting no change", "least_change_taken_as_resolved": "0.95 eV"}}}, "known_limit": "Where our DFT code holds a lanthanide's 4f shell in the core, it uses pslibrary's PAW files with an added f projector. That projector was set by agreement with VASP, so a repeat in VASP isn't wholly independent.", "warnings": ["The 4f electrons of Gd are held in the core, as for a trivalent atom, by pslibrary's PAW files with an added f projector that was set by agreement with VASP.", "Only those faces of SrGd₂O₄ that have small cells were tried, so it may have one of lower energy.", "Nothing tests how far the two crystals would react in time, or whether this interface could be grown. Other faces, endings or oxygen contents can give very different values."], "caution": "Some of these results are doubtful; see the notes after them.", "substrate": {"formula": "RuSi", "space_group": "P2_13", "lattice_lengths_A": [4.701, 4.701, 4.701], "face": "(100)", "cells_in_the_ending": 1, "outer_planes_before_relaxing": "RuSi, RuSi at 1.1 Å, RuSi at 2.4 Å", "on_the_relaxed_bare_face": "each element's outermost atom lies at a depth of 0.0 Å for Ru and 0.1 Å for Si", "hse06_gap_eV": 0.7, "r2scan_rvv10_gap_without_spin_orbit_coupling_eV": 0.3, "spin_orbit_coupling_included": true, "bare_ionisation_energy_eV": 4.98, "bare_electron_affinity_eV": 4.28}, "film": {"formula": "SrGd2O4", "space_group": "Pnma", "lattice_lengths_A": [10.054, 3.45, 11.98], "face": "(001)", "cells_in_the_ending": 1, "outer_planes_before_relaxing": "O, O at 0.4 Å, Sr at 0.8 Å, Gd₂ at 1.3 Å", "on_the_relaxed_bare_face": "each element's outermost atom lies at a depth of 0.0 Å for O, 0.8 Å for Sr and 0.9 Å for Gd", "note": "The lattice lengths are the unstrained crystal's, and the bare levels the strained film's.", "hse06_gap_eV": 5.09, "r2scan_rvv10_gap_without_spin_orbit_coupling_eV": 4.07, "spin_orbit_coupling_included": true, "bare_ionisation_energy_eV": 6.41, "bare_electron_affinity_eV": 1.32}, "fit": "2 cells of SrGd₂O₄(001) on 3 of RuSi(100), with [010] along [011], in 66.3 Å² and 232 atoms; the film is strained by −0.8% and −3.7% in the plane and +1.9% along its normal", "values": {"valence_offset_eV": -2.56, "conduction_offset_eV": 1.83, "work_of_separation_J_per_m2": 1.53, "shortest_distance_across_A": 1.68, "interface_dipole_eV": -1.12, "alignment": "straddling (type I), with the lower conduction edge in RuSi and the higher valence edge in RuSi"}, "standard_errors": {}, "definitions": {"valence_offset_eV": "The film's valence edge less the substrate's.", "conduction_offset_eV": "The film's conduction edge less the substrate's.", "work_of_separation_J_per_m2": "The energy to part the interface into two relaxed slabs, with the film still strained.", "shortest_distance_across_A": "The shortest distance between an atom of the substrate and one of the film.", "interface_dipole_eV": "How far joining raises the film's levels against the substrate's, from where a common vacuum level puts them."}, "search": ["the learned potential PET-MAD, with D3's dispersion, relaxed 32 placings, and has a work of separation of 1.77 J/m² for this one", "RuSi ends, before relaxing and in one cell of its face, in RuSi, RuSi at 1.1 Å, RuSi at 2.4 Å", "SrGd₂O₄ ends, before relaxing and in one cell of its face, in O, O at 0.4 Å, Sr at 0.8 Å, Gd₂ at 1.3 Å", "the potential has no spin, and was given Y in place of Gd"], "other_endings": [], "bonding": "shortest distance across 1.68 Å (O–Si, the film's atom first); contacts within 1.17 times their covalent radii and 0.7 Å of both atoms' shortest: O–Si 1.5 per nm² at 1.68 Å, O–Ru 3.0 per nm² at 2.17–2.19 Å, Sr–Si 3.0 per nm² at 3.06–3.25 Å, Gd–Si 4.5 per nm² at 3.17–3.58 Å, Gd–Ru 4.5 per nm² at 3.30–3.86 Å, Sr–Ru 3.0 per nm² at 3.39–3.80 Å", "structure": {"cell_A": [[4.701, 4.701, 0.0], [-9.402, 4.701, 0.0], [0.0, 0.0, 60.48]], "symbols": "Ru Si Si Ru Ru Si Si Ru Ru Si Si Ru Ru Si Si Ru Ru Si Si Ru Ru Si Si Ru Ru Si Si Ru Ru Si Si Ru Ru Si Si Ru Ru Si Si Ru Ru Si Si Ru Ru Si Si Ru Ru Si Si Ru Ru Si Si Ru Ru Si Si Ru Ru Si Si Ru Ru Si Si Ru Ru Si Si Ru Ru Si Si Ru Ru Si Si Ru Ru Si Si Ru Ru Si Si Ru Ru Si Si Ru Ru Si Si Ru Ru Si Si Ru Ru Si Si Ru Ru Si Si Ru Ru Si Si Ru Ru Si Si Ru Ru Si Si Ru O O Sr Gd Gd O O O O Gd Gd Sr O O O O Sr Gd Gd O O O O Gd Gd Sr O O O O Sr Gd Gd O O O O Gd Gd Sr O O O O Sr Gd Gd O O O O Gd Gd Sr O O O O Sr Gd Gd O O O O Gd Gd Sr O O O O Sr Gd Gd O O O O Gd Gd Sr O O O O Sr Gd Gd O O O O Gd Gd Sr O O O O Sr Gd Gd O O O O Gd Gd Sr O O", "substrate_atoms": 120, "positions_from_the_learned_potential_A": [[-4.21, 6.71, 7.01], [-1.82, 7.5, 7.04], [-4.28, 9.04, 7.74], [-1.85, 5.18, 7.89], [-2.86, 7.62, 9.22], [-0.42, 6.64, 9.23], [-2.75, 5.13, 10.1], [-5.25, 4.15, 10.24], [-4.15, 6.49, 11.46], [-1.93, 7.47, 11.62], [-4.29, 8.99, 12.44], [-1.79, 5.27, 12.59], [-2.92, 7.62, 13.81], [-0.41, 6.64, 13.96], [-2.76, 5.11, 14.79], [-5.27, 4.14, 14.94], [-4.14, 6.49, 16.16], [-1.94, 7.46, 16.31], [-4.29, 8.99, 17.14], [-1.79, 5.27, 17.29], [-2.92, 7.62, 18.51], [-0.41, 6.64, 18.66], [-2.76, 5.11, 19.49], [-5.27, 4.14, 19.64], [-4.14, 6.49, 20.86], [-1.94, 7.46, 21.01], [-4.29, 8.99, 21.84], [-1.79, 5.27, 21.99], [-2.92, 7.62, 23.21], [-0.41, 6.64, 23.36], [-2.78, 5.12, 24.17], [-5.25, 4.14, 24.33], [-4.15, 6.5, 25.56], [-1.98, 7.54, 25.7], [-4.32, 8.98, 26.6], [-1.83, 5.32, 26.54], [-2.89, 7.59, 27.93], [-0.49, 6.67, 28.09], [-2.9, 5.22, 28.63], [-5.21, 4.44, 29.01], [0.49, 2.01, 7.01], [-6.52, 7.5, 7.04], [0.42, 4.34, 7.74], [-6.55, 5.18, 7.89], [1.84, 2.91, 9.22], [-5.13, 6.64, 9.23], [-7.45, 5.13, 10.1], [-5.25, 8.85, 10.24], [0.55, 1.79, 11.46], [-6.64, 7.47, 11.62], [0.41, 4.29, 12.44], [-6.49, 5.27, 12.59], [1.79, 2.92, 13.81], [-5.11, 6.64, 13.96], [-7.46, 5.11, 14.79], [4.14, 4.14, 14.94], [0.56, 1.79, 16.16], [2.76, 2.76, 16.31], [0.41, 4.29, 17.14], [-6.49, 5.27, 17.29], [1.79, 2.92, 18.51], [-5.11, 6.64, 18.66], [-7.46, 5.11, 19.49], [4.14, 4.14, 19.64], [0.56, 1.79, 20.86], [2.76, 2.76, 21.01], [0.41, 4.29, 21.84], [-6.49, 5.27, 21.99], [1.79, 2.92, 23.21], [-5.11, 6.64, 23.36], [-7.47, 5.12, 24.18], [4.14, 4.15, 24.35], [0.56, 1.78, 25.56], [2.77, 2.77, 25.67], [0.37, 4.25, 26.54], [-6.49, 5.28, 26.61], [1.88, 2.88, 27.86], [-5.14, 6.7, 28.2], [-7.56, 5.26, 28.7], [4.24, 4.32, 29.03], [0.49, 6.71, 7.01], [-1.82, 2.8, 7.04], [-4.28, 4.34, 7.74], [2.85, 5.18, 7.89], [-2.86, 2.91, 9.22], [-0.42, 1.94, 9.23], [1.95, 5.13, 10.1], [-0.55, 4.15, 10.24], [0.55, 6.49, 11.46], [-1.93, 2.77, 11.62], [-4.29, 4.29, 12.44], [2.92, 5.27, 12.59], [-2.92, 2.92, 13.81], [-0.41, 1.94, 13.96], [1.94, 5.11, 14.79], [-0.56, 4.14, 14.94], [0.56, 6.49, 16.16], [-1.94, 2.76, 16.31], [-4.29, 4.29, 17.14], [2.92, 5.27, 17.29], [-2.92, 2.92, 18.51], [-0.41, 1.94, 18.66], [1.94, 5.11, 19.49], [-0.56, 4.14, 19.64], [0.56, 6.49, 20.86], [-1.94, 2.76, 21.01], [-4.29, 4.29, 21.84], [2.92, 5.27, 21.99], [-2.92, 2.92, 23.21], [-0.41, 1.94, 23.36], [1.94, 5.11, 24.18], [-0.56, 4.13, 24.32], [0.57, 6.46, 25.53], [-1.96, 2.78, 25.69], [-4.32, 4.29, 26.57], [2.89, 5.29, 26.69], [-2.97, 2.88, 27.86], [-0.34, 1.92, 28.05], [1.61, 5.21, 28.69], [-0.57, 4.22, 28.78], [-6.46, 4.13, 53.47], [-0.72, 5.44, 52.95], [-8.0, 5.67, 52.72], [-2.24, 6.96, 52.54], [1.28, 5.79, 52.29], [-1.07, 1.08, 52.2], [-3.77, 8.49, 51.17], [-5.38, 3.04, 50.84], [1.47, 5.6, 50.13], [-0.96, 0.98, 49.73], [-6.78, 4.44, 49.75], [-1.0, 5.72, 49.31], [1.12, 1.24, 48.9], [-2.78, 7.5, 48.48], [0.74, 3.98, 47.68], [-4.73, 2.38, 47.23], [-4.48, 9.2, 46.88], [1.46, 5.61, 46.37], [-2.17, 6.86, 46.4], [-6.74, 4.41, 45.98], [0.52, 1.8, 45.27], [-0.04, 4.79, 44.78], [-2.18, 6.88, 44.08], [-6.75, 4.43, 43.66], [-0.98, 0.98, 43.68], [0.26, 6.79, 43.18], [-4.19, 8.91, 42.83], [-0.26, 2.61, 42.38], [-6.14, 3.79, 41.58], [-0.67, 5.38, 41.12], [-7.97, 5.62, 40.78], [-2.16, 6.86, 40.27], [1.48, 5.61, 40.3], [-1.01, 1.0, 39.88], [-3.57, 8.31, 39.17], [-5.35, 2.98, 38.68], [1.49, 5.59, 37.98], [-1.0, 0.98, 37.56], [-6.77, 4.43, 37.58], [-0.95, 5.67, 37.08], [1.15, 1.21, 36.73], [-2.78, 7.5, 36.28], [0.69, 4.05, 35.58], [-4.78, 2.42, 35.05], [-4.48, 9.2, 34.72], [1.44, 5.65, 34.29], [-2.18, 6.85, 34.2], [-6.76, 4.38, 33.8], [0.48, 1.9, 33.23], [-0.04, 4.84, 32.75], [-2.19, 6.86, 31.9], [-6.91, 4.43, 31.56], [-0.91, 1.16, 31.72], [0.25, 6.73, 31.14], [-4.35, 8.89, 31.03], [-0.45, 2.96, 30.54], [-4.11, 6.48, 53.47], [-3.08, 3.09, 52.95], [-5.65, 8.02, 52.72], [-4.59, 4.61, 52.54], [-1.07, 3.44, 52.29], [1.28, 3.43, 52.2], [-6.12, 6.14, 51.17], [-3.02, 5.39, 50.84], [-0.88, 3.25, 50.13], [1.39, 3.33, 49.73], [-4.43, 6.79, 49.75], [-3.36, 3.37, 49.31], [3.47, 3.6, 48.9], [-5.13, 5.15, 48.48], [-1.61, 1.62, 47.68], [-2.38, 4.73, 47.23], [-6.83, 6.85, 46.88], [-0.89, 3.26, 46.37], [-4.52, 4.51, 46.4], [-4.39, 6.76, 45.98], [2.87, 4.15, 45.27], [-2.39, 2.44, 44.78], [-4.53, 4.53, 44.08], [-4.4, 6.78, 43.66], [1.37, 3.33, 43.68], [-2.09, 4.44, 43.18], [-6.54, 6.56, 42.83], [2.09, 4.96, 42.38], [-3.79, 6.14, 41.58], [-3.02, 3.03, 41.12], [-5.62, 7.97, 40.78], [-4.51, 4.51, 40.27], [-0.87, 3.26, 40.3], [1.34, 3.35, 39.88], [-5.92, 5.96, 39.17], [-3.0, 5.33, 38.68], [-0.86, 3.24, 37.98], [1.35, 3.33, 37.56], [-4.42, 6.78, 37.58], [-3.3, 3.32, 37.08], [3.5, 3.56, 36.73], [-5.13, 5.15, 36.28], [-1.64, 1.69, 35.57], [-2.43, 4.75, 35.01], [-6.8, 6.87, 34.5], [-0.88, 3.29, 34.33], [-4.55, 4.5, 34.26], [-4.39, 6.68, 33.69], [2.87, 4.35, 33.17], [-2.52, 2.51, 32.78], [-4.64, 4.42, 31.5], [-4.5, 6.72, 31.34], [1.43, 3.45, 31.52], [-2.11, 4.43, 31.4], [-6.59, 6.56, 31.73], [2.32, 5.16, 30.23]], "relaxed_positions_A": [[-4.21, 6.71, 7.01], [-1.82, 7.5, 7.04], [-4.28, 9.04, 7.74], [-1.85, 5.18, 7.89], [-2.86, 7.62, 9.22], [-0.42, 6.64, 9.23], [-2.75, 5.13, 10.1], [-5.25, 4.15, 10.24], [-4.15, 6.49, 11.46], [-1.93, 7.47, 11.62], [-4.29, 8.99, 12.44], [-1.79, 5.27, 12.59], [-2.92, 7.62, 13.81], [-0.41, 6.64, 13.96], [-2.76, 5.11, 14.79], [-5.27, 4.14, 14.94], [-4.14, 6.49, 16.16], [-1.94, 7.46, 16.31], [-4.29, 8.99, 17.14], [-1.79, 5.27, 17.29], [-2.92, 7.62, 18.51], [-0.41, 6.64, 18.66], [-2.76, 5.11, 19.49], [-5.27, 4.14, 19.64], [-4.14, 6.49, 20.86], [-1.94, 7.46, 21.01], [-4.29, 8.99, 21.84], [-1.79, 5.27, 21.99], [-2.92, 7.62, 23.21], [-0.41, 6.64, 23.36], [-2.77, 5.11, 24.19], [-5.26, 4.13, 24.32], [-4.16, 6.5, 25.54], [-1.96, 7.49, 25.69], [-4.28, 8.98, 26.59], [-1.82, 5.27, 26.57], [-2.87, 7.54, 27.91], [-0.49, 6.62, 28.14], [-2.92, 5.17, 28.68], [-5.22, 4.38, 28.9], [0.49, 2.01, 7.01], [-6.52, 7.5, 7.04], [0.42, 4.34, 7.74], [-6.55, 5.18, 7.89], [1.84, 2.91, 9.22], [-5.13, 6.64, 9.23], [-7.45, 5.13, 10.1], [-5.25, 8.85, 10.24], [0.55, 1.79, 11.46], [-6.64, 7.47, 11.62], [0.41, 4.29, 12.44], [-6.49, 5.27, 12.59], [1.79, 2.92, 13.81], [-5.11, 6.64, 13.96], [-7.46, 5.11, 14.79], [4.14, 4.14, 14.94], [0.56, 1.79, 16.16], [2.76, 2.76, 16.31], [0.41, 4.29, 17.14], [-6.49, 5.27, 17.29], [1.79, 2.92, 18.51], [-5.11, 6.64, 18.66], [-7.46, 5.11, 19.49], [4.14, 4.14, 19.64], [0.56, 1.79, 20.86], [2.76, 2.76, 21.01], [0.41, 4.29, 21.84], [-6.49, 5.27, 21.99], [1.79, 2.92, 23.21], [-5.11, 6.64, 23.36], [-7.47, 5.11, 24.19], [4.13, 4.15, 24.35], [0.54, 1.8, 25.55], [2.76, 2.78, 25.69], [0.4, 4.27, 26.54], [-6.51, 5.28, 26.57], [1.88, 2.86, 27.87], [-5.13, 6.68, 28.15], [-7.5, 5.19, 28.7], [4.33, 4.33, 29.02], [0.49, 6.71, 7.01], [-1.82, 2.8, 7.04], [-4.28, 4.34, 7.74], [2.85, 5.18, 7.89], [-2.86, 2.91, 9.22], [-0.42, 1.94, 9.23], [1.95, 5.13, 10.1], [-0.55, 4.15, 10.24], [0.55, 6.49, 11.46], [-1.93, 2.77, 11.62], [-4.29, 4.29, 12.44], [2.92, 5.27, 12.59], [-2.92, 2.92, 13.81], [-0.41, 1.94, 13.96], [1.94, 5.11, 14.79], [-0.56, 4.14, 14.94], [0.56, 6.49, 16.16], [-1.94, 2.76, 16.31], [-4.29, 4.29, 17.14], [2.92, 5.27, 17.29], [-2.92, 2.92, 18.51], [-0.41, 1.94, 18.66], [1.94, 5.11, 19.49], [-0.56, 4.14, 19.64], [0.56, 6.49, 20.86], [-1.94, 2.76, 21.01], [-4.29, 4.29, 21.84], [2.92, 5.27, 21.99], [-2.92, 2.92, 23.21], [-0.41, 1.94, 23.36], [1.94, 5.11, 24.2], [-0.56, 4.12, 24.31], [0.56, 6.47, 25.53], [-1.96, 2.78, 25.71], [-4.3, 4.29, 26.55], [2.91, 5.27, 26.71], [-3.0, 2.85, 27.89], [-0.33, 1.9, 28.06], [1.58, 5.19, 28.76], [-0.58, 4.17, 28.83], [-6.48, 4.15, 53.69], [-0.74, 5.46, 53.17], [-8.02, 5.69, 52.93], [-2.26, 6.98, 52.75], [1.26, 5.81, 52.51], [-1.08, 1.1, 52.42], [-3.78, 8.51, 51.39], [-5.39, 3.06, 51.06], [1.45, 5.62, 50.35], [-0.98, 1.0, 49.95], [-6.8, 4.46, 49.97], [-1.02, 5.74, 49.53], [1.1, 1.26, 49.12], [-2.8, 7.52, 48.7], [0.72, 3.99, 47.9], [-4.75, 2.4, 47.45], [-4.5, 9.22, 47.1], [1.44, 5.63, 46.59], [-2.19, 6.88, 46.62], [-6.75, 4.43, 46.2], [0.5, 1.82, 45.49], [-0.06, 4.81, 45.0], [-2.2, 6.9, 44.3], [-6.77, 4.45, 43.88], [-1.0, 1.0, 43.9], [0.24, 6.81, 43.4], [-4.21, 8.93, 43.05], [-0.28, 2.63, 42.59], [-6.15, 3.81, 41.8], [-0.68, 5.4, 41.34], [-7.98, 5.64, 41.0], [-2.17, 6.88, 40.49], [1.46, 5.63, 40.52], [-1.03, 1.02, 40.1], [-3.58, 8.33, 39.39], [-5.37, 3.0, 38.9], [1.47, 5.61, 38.2], [-1.02, 1.0, 37.78], [-6.79, 4.45, 37.8], [-0.97, 5.69, 37.3], [1.13, 1.23, 36.95], [-2.8, 7.52, 36.49], [0.69, 4.05, 35.76], [-4.79, 2.44, 35.28], [-4.5, 9.22, 34.92], [1.43, 5.67, 34.47], [-2.19, 6.87, 34.4], [-6.84, 4.43, 33.99], [0.5, 1.92, 33.35], [-0.08, 4.89, 32.88], [-2.19, 6.87, 32.06], [-6.93, 4.45, 31.73], [-0.93, 1.15, 31.84], [0.23, 6.8, 31.3], [-4.37, 8.87, 31.09], [-0.5, 3.0, 30.65], [-4.12, 6.5, 53.69], [-3.09, 3.11, 53.17], [-5.67, 8.04, 52.93], [-4.61, 4.63, 52.75], [-1.09, 3.46, 52.51], [1.27, 3.45, 52.42], [-6.14, 6.16, 51.39], [-3.04, 5.41, 51.06], [-0.9, 3.27, 50.35], [1.37, 3.35, 49.95], [-4.45, 6.81, 49.97], [-3.37, 3.39, 49.53], [3.46, 3.62, 49.12], [-5.15, 5.17, 48.7], [-1.63, 1.64, 47.9], [-2.4, 4.75, 47.45], [-6.85, 6.87, 47.1], [-0.91, 3.28, 46.59], [-4.54, 4.53, 46.62], [-4.4, 6.78, 46.2], [2.85, 4.17, 45.49], [-2.41, 2.46, 45.0], [-4.55, 4.55, 44.3], [-4.41, 6.8, 43.88], [1.35, 3.35, 43.9], [-2.11, 4.46, 43.4], [-6.56, 6.58, 43.05], [2.07, 4.98, 42.59], [-3.8, 6.16, 41.8], [-3.03, 3.05, 41.34], [-5.63, 7.99, 41.0], [-4.52, 4.53, 40.49], [-0.89, 3.28, 40.52], [1.32, 3.37, 40.1], [-5.93, 5.98, 39.39], [-3.02, 5.35, 38.9], [-0.88, 3.26, 38.2], [1.33, 3.35, 37.78], [-4.43, 6.8, 37.8], [-3.32, 3.34, 37.3], [3.48, 3.58, 36.95], [-5.15, 5.17, 36.49], [-1.64, 1.7, 35.75], [-2.44, 4.77, 35.24], [-6.83, 6.9, 34.72], [-0.9, 3.31, 34.48], [-4.56, 4.53, 34.4], [-4.42, 6.78, 33.87], [2.85, 4.34, 33.32], [-2.52, 2.51, 32.91], [-4.62, 4.43, 32.01], [-4.5, 6.7, 31.51], [1.4, 3.48, 31.65], [-2.12, 4.45, 31.54], [-6.61, 6.58, 31.77], [2.24, 5.24, 30.31]], "largest_force_eV_per_A": 0.062}, "notes_on_the_results": {"warnings": ["Alone, the slab of RuSi has states deep in its gap, as a face that isn't fully reconstructed does. Its bare levels, the dipole and the work may therefore be far from a real surface's, and so may the line-up where the crystals hardly bond.", "The joined cell has next to no gap in r²SCAN, so the offsets depend on how the states there are filled."]}, "run_times": ["structure search with the learned potential PET-MAD and D3 (232 atoms): 344 s on 16 vCPUs (AMD EPYC).", "r²SCAN+rVV10 potentials and edges of a bulk crystal in our DFT code (8 atoms): 6 s on 16 vCPUs (AMD EPYC).", "HSE06 band edges of a bulk crystal in our DFT code (8 atoms): 9 s on 16 vCPUs (AMD EPYC).", "r²SCAN+rVV10 potentials and edges of a bulk crystal in our DFT code (28 atoms): 7 s on 16 vCPUs (AMD EPYC).", "HSE06 band edges of a bulk crystal in our DFT code (28 atoms): 85 s on 60 vCPUs (AMD EPYC).", "r²SCAN+rVV10 relaxation of a slab in our DFT code, 4 runs (112 to 232 atoms): 1,007 to 26,231 s each on 16 vCPUs (Intel Xeon).", "r²SCAN+rVV10 single point of a slab in our DFT code, 2 runs (112 to 232 atoms): 307 to 4,691 s each on 16 vCPUs (Intel Xeon).", "r²SCAN+rVV10 relaxation of a slab in our DFT code (120 atoms): 487 s on 16 vCPUs (Intel Xeon).", "r²SCAN+rVV10 single point of a slab in our DFT code (120 atoms): 93 s on 16 vCPUs (Intel Xeon)."]}